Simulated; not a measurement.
{"formula": "Ba2Al2O5", "space_group": "Imma", "property": "spontaneous polarisation and its reversal", "method": {"name": "the symmetry of the structure as r²SCAN relaxed it, within 0.03 Å", "program": "dft", "known_error": "A shallow polar well can be lost in this method, as that of SbSI, a real ferroelectric, was in our tests."}, "notes": ["The remaining notes are on the crystal's structure and ground state.", "The gap in r²SCAN is typically 20 to 30% too narrow, by our tests."], "structure": {"cell": {"a": 5.687, "b": 14.811, "c": 5.812}, "sites": [["Ba", "8h", 0, 0.1184, 0.5072], ["Al", "4a", 0, 0, 0], ["Al", "4e", 0, 0.25, 0.0748], ["O", "4c", 0.25, 0.25, 0.25], ["O", "8g", 0.25, 0.0063, 0.25], ["O", "8h", 0, 0.1399, 0.9576]], "relaxed_in": "r²SCAN", "starting_structure": "a guess, made by putting other elements into a known structure and scaling its cell"}, "values": {"spontaneous_polarisation_μC_per_cm2": 0}, "ground_state": {"method": "r²SCAN", "program": "dft", "energy_above_hull_meV_per_atom": 141, "magnetic_order": "none"}, "notes_on_the_results": {"notes": ["The polar starting structure relaxes into one that isn't polar, and so has nothing to reverse.", "The remaining notes are on the crystal's structure and ground state.", "The crystal's relaxation began in space group Ima2 with 18 atoms in the primitive cell, and ended within 0.03 Å of the higher symmetry of space group Imma."]}}